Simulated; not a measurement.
{"property": "migration barrier, by several methods", "host": "GaAs", "host_structure": "zinc-blende", "defect": "interstitial Cl", "charge": 1, "unpaired_electrons": 0, "definition": "The highest point of the lowest path that was found on which the guest can travel without end in at least one direction, counted from the defect's lowest form (a form is a relaxed local minimum), at a fixed charge and spin. As for diffusion in equilibrium, the path needn't pass through that form, though a guest that starts there has to get out of it first. The guest may take a host atom's site while that atom stays beside it (within 3.3 Å for the lowest form, unless the path has a lower one, and about 4.7 Å on the way, or 0.3 Å more in the larger cell). It leaves out the energy to form the defect, and any trapping at others. That path is r²SCAN's, for travel in all three dimensions. A rough first look in r²SCAN tried the charges +1 and −1. This one was taken as the lowest of those over part of the gap. It needn't be the stable one at a given Fermi level.", "in_every_method": "The structures are r²SCAN's, in fixed supercells on the host's r²SCAN lattice, and the other methods' values are at those. A method shares the doubts of those that it builds on. There is no zero-point, thermal or spin–orbit term, and the two functionals have no added dispersion term. The values are for supercells with no spin polarisation, and a state with opposite moments on two parts of the defect can be lower. A charged cell has a uniform background, and no correction, which would nearly cancel in a barrier.", "check_against_measurements": "The measured barriers were of guests and vacancies, mostly in silicon, all under 2.1 eV, and none of a halogen. RPA+ and CCSD(T) came no nearer than r²SCAN. The search can miss a lower form or path, which no later method would mend, and a measured barrier can include trapping or be along a harder direction.", "methods": [{"method": "r²SCAN", "program": "dft", "how": "Plane-wave PAW DFT, on the host's r²SCAN lattice, with the supercell fixed and all atoms free. Forms were relaxed from many starts and joined by climbing-image elastic bands, in r²SCAN at 420 eV, in 64 sites with 2×2×2 k-points. The search then went on from its low forms and hops in 216 sites with one mean-value k-point. In all it took 51 relaxations and 31 bands in r²SCAN. r²SCAN's barrier is from single points on the deciding structures, at 520 eV with 2×2×2 k-points. Those runs were made earlier, and aren't among the times below.", "known_error": "It missed 20 measured barriers in covalent semiconductors by 0.11 eV on average (at worst 0.75 too low).", "barrier_eV": 1.2}, {"method": "HSE06", "program": "dft", "how": "r²SCAN's value, plus the change from r²SCAN to HSE06 in self-consistent single points, in 64 sites at 520 eV with 2×2×2 k-points.", "known_error": "It missed 20 measured barriers in covalent semiconductors by 0.14 eV on average (at worst 0.76 too low).", "barrier_eV": 1.22}, {"method": "RPA+ on r²SCAN's orbitals", "program": "dft", "how": "r²SCAN's value, plus the change from r²SCAN to exact exchange with random-phase correlation and a local short-range correction, evaluated once on r²SCAN's orbitals. That is for the whole cell of 64 sites at 500 eV, without the cores' correlation, at the one k-point (½, ½, 0).", "known_error": "It missed 19 measured barriers in covalent semiconductors by 0.11 eV on average (at worst 0.78 too low). Another k-point moved its change by up to 0.24 eV in a test with a small gap, and by 0.03 or less in four others.", "barrier_eV": 1.13, "each_run_with_its_scf": ["36.5 minutes on 32 vCPUs, with 25 GiB", "33.9 minutes on 32 vCPUs, with 25 GiB"]}, {"method": "RPA+ on HSE06's orbitals", "program": "dft", "how": "HSE06's value, plus the change from HSE06 to exact exchange with random-phase correlation and a local short-range correction, evaluated once on HSE06's orbitals. That is for the whole cell of 64 sites at 500 eV, without the cores' correlation, at the one k-point (½, ½, 0).", "known_error": "It missed 20 measured barriers in covalent semiconductors by 0.11 eV on average (at worst 0.77 too low). Other k-points moved its change by up to 0.05 eV in five hops in Si and Ge.", "barrier_eV": 1.17, "each_run_with_its_scf": ["41.9 minutes on 32 vCPUs, with 32 GiB", "41.8 minutes on 32 vCPUs, with 32 GiB"]}, {"method": "CCSD(T) embedded in RPA+", "program": "dft", "how": "The value in RPA+ on HSE06's orbitals, plus the change when coupled cluster with singles, doubles and perturbative triples replaces it for 64 electrons on and around 1 Cl, 1 As and 4 Ga, in the same cell and at the same k-point. It keeps about 8 to 11 virtual natural orbitals for each occupied one, with an MP2 correction for more. The rest of the crystal stays in RPA+.", "known_error": "It missed 20 measured barriers in covalent semiconductors by 0.11 eV on average (at worst 0.73 too low). A larger region or more virtual orbitals moved it by up to 0.03 eV in five simple closed-shell hops.", "barrier_eV": 1.17, "each_run_with_its_scf_and_rpa": ["93.5 minutes on 32 vCPUs, with 41 GiB", "102.2 minutes on 32 vCPUs, with 41 GiB"]}], "warnings_in_those_runs": {"correlation_precision": "With these settings, the correlated method runs partly below double precision."}, "structures": {"about": "r²SCAN's places in the smaller cell, in Å, of the atoms near the change, at the minimum and then at the saddle, where like atoms are paired by nearness. The saddle needn't lie beside the minimum, so the arrows needn't show a single hop, and an atom's periodic image may be nearer to the guest than the place that is shown. A star marks CCSD(T)'s region.", "unit_cell_ang": [[5.667, 0.0, 0.0], [0.0, 5.667, 0.0], [0.0, 0.0, 5.667]], "supercell_ang": [[0.0, -11.334, 0.0], [-11.334, 0.0, 0.0], [0.0, 0.0, -11.334]], "atoms": ["Cl* 0.00 0.00 0.00 → 1.02 0.11 -0.38", "As* 1.56 -0.32 1.57 → 1.03 0.11 1.83", "Ga* -0.84 1.95 -0.83 → -0.70 1.84 -0.72", "Ga* -0.35 -1.49 2.69 → -0.55 -1.48 2.62", "Ga* 2.53 1.67 2.54 → 2.62 1.69 2.62", "Ga* 2.68 -1.49 -0.34 → 2.76 -1.62 -0.72", "As -2.04 0.17 -2.03 → -1.91 0.10 -1.89", "As 3.86 0.07 3.86 → 3.92 0.13 3.95"]}, "run_times": ["r²SCAN single point, in the DFT code, 2 runs (65 atoms): 35 s each on 16 vCPUs (AMD EPYC).", "HSE06 single point, in the DFT code, 2 runs (65 atoms): 217 to 219 s each on 16 vCPUs (AMD EPYC).", "RPA+ single point on r²SCAN's orbitals, in the DFT code, 2 runs (65 atoms): 2,035 to 2,194 s each on 32 vCPUs (AMD EPYC).", "RPA+ single point on HSE06's orbitals, in the DFT code, 2 runs (65 atoms): 2,508 to 2,517 s each on 32 vCPUs (AMD EPYC).", "CCSD(T) within RPA+ single point on HSE06's orbitals, in the DFT code, 2 runs (65 atoms): 5,608 to 6,132 s each on 32 vCPUs (AMD EPYC)."]}